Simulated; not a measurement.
{"series": "Local modes of As_Ga–Be_Ga in zinc-blende GaAs, by charge", "what_changes": "the charge", "about": "These values are gathered from the members' own records, and the series may have further members that aren't given here. A pair of members is compared in the methods that have both. The methods disagree on it if two put it in opposite orders, each by more than any stated margin, and it's otherwise too close to tell if one is within that margin. Signs are counted likewise. A percentage is null where the mean size is within the margin. Agreement between methods doesn't show that they're right.", "quantities": [{"quantity": "the harmonic wavenumber of the highest local vibrational mode of the defect's light atoms and their neighbours, in cm⁻¹", "methods_and_checks": ["Plane-wave PAW DFT in VASP, by finite displacements, in cells of 64 to 224 sites. Each method relaxes the defect itself, on one fixed lattice. A mode counts as local only outside the host's phonon bands, so a defect with none may still vibrate faster than one whose mode lies in a gap between them. Another method's value is for the mode that is highest in r²SCAN, though it may not be that method's own highest. It's r²SCAN's value times their ratio, which may be from a smaller cell or fewer k-points. A small v is a vacancy. For modes of heavier atoms, r²SCAN passed a check against 45 measured lines in semiconductors, with none in an oxide. It found no mode for one. Its harmonic values of the rest were 2.0% off on average and 9% at worst, and its changes between defects in one host were 8% off, with the right sign in 269 of the 270 that were over 3%. HSE06 was about 2% off, and PBEsol and RPBE 3 to 4% too low."], "members": [{"member": "-1", "note": "In r²SCAN it lies 67% above the host's phonon bands. The light atom with the largest share is Be (93%), which is nearest to As at 2.27 Å and As at 2.28 Å.", "r²SCAN": 475.0, "HSE06": 482.0, "PBEsol": 488.0, "RPBE": 511.0}, {"member": "0", "note": "In r²SCAN it lies 69% above the host's phonon bands. The light atom with the largest share is Be (93%), which is nearest to As at 2.28 Å and As at 2.28 Å.", "r²SCAN": 482.0, "HSE06": 510.0, "PBEsol": 483.0, "RPBE": 510.0}, {"member": "+1", "note": "In r²SCAN it lies 74% above the host's phonon bands. The light atom with the largest share is Be (93%), which is nearest to As at 2.27 Å and As at 2.27 Å.", "r²SCAN": 496.0, "HSE06": 508.0, "PBEsol": 499.0, "RPBE": 525.0}], "agreement": {"margin": 10.0, "all methods": {"on_each_member's_sign": {"agree": 3, "disagree": 0}, "on_each_pair's_order": {"agree": 1, "disagree": 0, "too_close_to_tell": 2}}, "HSE06 against r²SCAN": {"on_each_member's_sign": {"agree": 3, "disagree": 0}, "on_each_pair's_order": {"agree": 1, "disagree": 0, "too_close_to_tell": 2}, "mean_difference": 15.7, "mean_absolute_difference_as_percent_of_the_mean_size": 3.2, "mean_absolute_difference_in_changes_between_members_as_percent_of_their_mean_size": 100.0}, "PBEsol against r²SCAN": {"on_each_member's_sign": {"agree": 3, "disagree": 0}, "on_each_pair's_order": {"agree": 2, "disagree": 0, "too_close_to_tell": 1}, "mean_difference": 5.67, "mean_absolute_difference_as_percent_of_the_mean_size": 1.2, "mean_absolute_difference_in_changes_between_members_as_percent_of_their_mean_size": 57.1}, "RPBE against r²SCAN": {"on_each_member's_sign": {"agree": 3, "disagree": 0}, "on_each_pair's_order": {"agree": 2, "disagree": 0, "too_close_to_tell": 1}, "mean_difference": 31.0, "mean_absolute_difference_as_percent_of_the_mean_size": 6.4, "mean_absolute_difference_in_changes_between_members_as_percent_of_their_mean_size": 38.1}}}]}